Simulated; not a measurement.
{"formula": "Ra5SiI5", "space_group": "C2/m", "property": "Bader charges", "method": {"name": "r²SCAN+rVV10, with Bader's analysis of the density", "program": "our DFT code", "known_error": "In our tests on over 100 crystals, our DFT code's and VASP's mean charges of an element differed by 0.01 e in the median, and by about 0.3 e at most, in perchlorates, where our DFT code's match a calculation with all the electrons."}, "notes": ["Sites are numbered by element in the order of the structure's list, and are given only where an element's atoms differ by 0.05 e or more.", "A Bader charge is not an oxidation state: in a salt it's usually smaller, and in an alloy it also counts how the atoms share the space.", "Our own script averages the atoms' charges, and gives any maximum of the density on a bond between two like atoms of a non-metal or metalloid to those atoms.", "Electrons between the atoms, as in an electride, count as an atom's unless the density has a maximum there.", "The values leave out spin–orbit coupling.", "The remaining notes are on the crystal's structure and ground state.", "Nearly all the compounds of Ra from which the hull is built are copies of like elements' compounds, so a missing competing phase is likelier than usual."], "structure": {"cell": {"a": 16.034, "b": 7.118, "c": 10.158, "beta": 109.07}, "sites": [["Ra", "2a", 0, 0, 0], ["Ra", "4i", 0.3462, 0, 0.1513], ["Ra", "4i", 0.3484, 0, 0.6903], ["Si", "2b", 0, 0.5, 0], ["I", "2d", 0, 0.5, 0.5], ["I", "4i", 0.1624, 0, 0.8178], ["I", "4i", 0.177, 0, 0.3398]], "relaxed_in": "r²SCAN+rVV10", "starting_structure": "a guess, made by putting other elements into another crystal's structure, with its cell estimated from like compounds, by learned potentials and a fit to DFT's volumes"}, "values": {"mean_charges_e": {"Ra": 1.33, "Si": -2.3, "I": -0.87}, "charges_of_unlike_sites_e": {"I1": -0.83, "I2": -0.89, "I3": -0.88}, "mean_basin_volumes_Å3": {"Ra": 36.7, "Si": 58.1, "I": 58.6}}, "ground_state": {"method": "r²SCAN+rVV10", "program": "our DFT code", "energy_above_hull_meV_per_atom": 47, "magnetic_order": "none"}, "notes_on_the_results": {"notes": ["The basins leave out 2% of the cell, where the density is under 0.001 electrons per bohr³.", "The remaining notes are on the crystal's structure and ground state.", "The ground state's Fermi level lies about 0.4 eV above a gap of about 0.3 eV, with 1 electron between them for every 11 atoms."]}, "run_times": {"this_property": ["Our DFT code, r²SCAN+rVV10 single point with Bader charges (11 atoms, 200 k-points): 48 s on 16 vCPUs (Intel Xeon)."]}}